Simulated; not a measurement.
{"layers_of": "SiH3", "formula": "SiH3", "series": "Only the coverage changes.", "face": "Ir(211)", "about": "Part of a network of reactions for the thermal atomic layer deposition of Ir on itself. The slab was cut from the crystal at rev-vdW-DF2's lattice (a = 3.859 Å), and is 8.5 Å thick, with its lowest 50% of atoms held. It has (111) terraces three atoms wide, between (100) steps. In rev-vdW-DF2's tests of this slab with Cl, CO and an adatom, a finer k-mesh than the energies' moved an energy of adsorption by up to 0.008 eV (0.4%), a wider cell (where the site was the same) by 0.009 eV (0.5%), and more held layers by 0.02 eV (1.2%), where the percentages are of those energies' mean size.", "method": "Plane-wave PAW DFT. rev-vdW-DF2 made the structures and vibrations, from starts that learned potentials proposed, and r²SCAN+rVV10, optB88-vdW and RPBE are single points on those structures. optB88-vdW is close kin to rev-vdW-DF2, so their agreement shows little. RPBE has no dispersion, so it binds large fragments too weakly, to the slab and to each other. A star marks what is adsorbed. Energies are electronic, with no zero-point energy unless they say so. PET-MAD ran with D3 dispersion.", "no_result": "The learned potential PET-MAD found no minimum in which one copy stays whole on this face.", "run_times": ["a search for a fragment's layers with the learned potential PET-MAD (76 atoms): 298 s on 16 vCPUs (AMD EPYC)."]}